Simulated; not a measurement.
{"formula": "FrSeO2Cl", "space_group": "P2_1/m", "property": "effective masses", "method": {"name": "r²SCAN+rVV10 without spin–orbit coupling or phonons, as the bare bands' conductivity masses, averaged over each edge's carriers at 300 K", "program": "The DFT code and BoltzTraP2 26.3.1", "known_error": "In our tests against HSE06 with spin–orbit coupling, r²SCAN's mean masses were 8% off for the electrons of 12 semiconductors and 13% off for the holes of nine, which were mostly too light."}, "notes": ["A carrier's mass is the harmonic mean over directions.", "The distance to the next band is the least at one k-point, among the states within 0.1 eV of the edge.", "Coordinates of k are in the reciprocal axes of the conventional cell.", "The remaining notes are on the crystal's structure and ground state.", "Nearly all the compounds of Fr from which the hull is built are copies of like elements' compounds, so a missing competing phase is likelier than usual.", "The gap in r²SCAN+rVV10 is typically 20 to 30% too narrow, by our tests."], "caution": "Some of these results are doubtful; see the notes after them.", "values": {"electron_mass_mₑ": 0.67, "electron_masses_by_direction_mₑ": {"along a": 0.24, "along b": 3.7, "normal to the ab plane": 15}, "electron_density_of_states_mass_mₑ": 1.9, "effective_density_of_conduction_states_at_300_K_per_cm3": 6.5e+19, "conduction_bottom_at": "zone-boundary point k = (0.5, 0, 0)", "distance_to_the_next_conduction_band_eV": 0.02, "hole_mass_mₑ": 1.2, "hole_masses_by_direction_mₑ": {"along a": 0.41, "normal to the ab plane": 13, "along b": 18}, "hole_density_of_states_mass_mₑ": 5.1, "effective_density_of_valence_states_at_300_K_per_cm3": 2.9e+20, "valence_top_at": "near k = (0.5, 0.25, −0.5)", "distance_to_the_next_valence_band_eV": 0.0}, "structure": {"cell": {"a": 5.285, "b": 6.271, "c": 8.009, "beta": 96.09}, "sites": [["Fr", "2e", 0.2264, 0.25, 0.3151], ["Se", "2e", 0.2906, 0.25, 0.8122], ["Cl", "2e", 0.7661, 0.25, 0.9135], ["O", "4f", 0.2741, 0.0403, 0.6899]], "relaxed_in": "r²SCAN+rVV10", "starting_structure": "a guess, made by putting other elements into another crystal's structure, with its cell estimated from like compounds, by learned potentials and a fit to DFT's volumes"}, "ground_state": {"method": "r²SCAN+rVV10", "program": "dft", "energy_above_hull_meV_per_atom": 20, "magnetic_order": "none"}, "notes_on_the_results": {"notes": ["HSE06 puts the valence top at zone-boundary point k = (0.5, 0, −0.5), so the holes' masses may differ from these."]}, "run_times": {"this_property": ["r²SCAN+rVV10 single point with band energies, 6 runs (10 atoms, 36 k-points): from 11 s (bands at 66 k-points) to 26 s (bands at 320 k-points) on 16 vCPUs, summing to 93 s.", "r²SCAN+rVV10 single point with band energies (10 atoms, 36 k-points, bands at 1 k-point): 22 s on 4 vCPUs (Intel Xeon).", "BoltzTraP2, band interpolation and Boltzmann transport (10 atoms, 4 bands, 713 irreducible k-points): 31 s on 4 vCPUs (AMD EPYC).", "Together these used 28 vCPU-minutes."]}}